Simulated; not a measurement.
{"formula": "FrNa5As2", "space_group": "Immm", "property": "effective masses", "method": {"name": "r²SCAN+rVV10 without spin–orbit coupling or phonons, as the bare bands' conductivity masses, averaged over each edge's carriers at 300 K", "program": "The DFT code and BoltzTraP2 26.3.1"}, "notes": ["A carrier's mass is the harmonic mean over directions.", "The distance to the next band is the least at one k-point, among the states within 0.1 eV of the edge.", "A density-of-states mass gives the effective density of states at 300 K, and can lie under the conductivity mass where a band isn't parabolic.", "Spin–orbit coupling on its heavy atoms can change the masses markedly.", "Coordinates of k are in the reciprocal axes of the conventional cell.", "The remaining notes are on the crystal's structure and ground state.", "Nearly all the compounds of Fr from which the hull is built are copies of like elements' compounds, so a missing competing phase is likelier than usual."], "caution": "Some of these results are doubtful; see the notes after them.", "structure": {"cell": {"a": 5.026, "b": 8.798, "c": 11.909}, "sites": [["Fr", "2a", 0, 0, 0], ["Na", "2d", 0.5, 0, 0.5], ["Na", "8l", 0, 0.1769, 0.303], ["As", "4j", 0.5, 0, 0.2642]], "relaxed_in": "r²SCAN+rVV10", "starting_structure": "a guess, made by putting other elements into another crystal's structure, with its cell estimated from like compounds, by learned potentials and a fit to DFT's volumes"}, "values": {"electron_mass_mₑ": 0.1, "electron_masses_by_direction_mₑ": {"along a": 0.083, "along b": 0.1, "along c": 0.12}, "electron_density_of_states_mass_mₑ": 0.087, "effective_density_of_conduction_states_at_300_K_per_cm3": 6.4e+17, "conduction_bottom_at": "Γ", "distance_to_the_next_conduction_band_eV": 1.67, "hole_mass_mₑ": 1.2, "hole_masses_by_direction_mₑ": {"along a": 0.53, "along b": 1.6, "along c": 11}, "hole_density_of_states_mass_mₑ": 3.3, "effective_density_of_valence_states_at_300_K_per_cm3": 1.5e+20, "valence_top_at": "Γ", "distance_to_the_next_valence_band_eV": 0.0}, "ground_state": {"method": "r²SCAN+rVV10", "program": "dft", "energy_above_hull_meV_per_atom": 33, "magnetic_order": "none"}, "notes_on_the_results": {"notes": ["With spin–orbit coupling the valence top is at a point near k = (0, 0, 0.46), so the holes' masses may differ from these.", "The gap of these bands, 0.16 eV, is well under HSE06's with spin–orbit coupling, 0.28, so a light band's mass is probably too light.", "The remaining notes are on the crystal's structure and ground state.", "In r²SCAN+rVV10, a gap as narrow as this crystal's is often half the real one, or less."], "on_the_method": {"known_error": "These bands' gap is far from HSE06's, which our tests don't cover, and a light band's mass can then be off by a factor of two or more."}}, "run_times": {"this_property": ["r²SCAN+rVV10 single point with band energies, 2 runs (8 atoms, 96 k-points): 33 s (bands at 1 k-point) and 45 s (bands at 38 k-points) on 4 vCPUs (Intel Xeon).", "r²SCAN+rVV10 single point with band energies, 5 runs (8 atoms, 96 k-points): from 22 s (bands at 225 k-points) to 34 s (bands at 320 k-points) on 16 vCPUs (Intel Xeon), summing to 2.3 min.", "BoltzTraP2, band interpolation and Boltzmann transport (8 atoms, 5 bands, 728 irreducible k-points): 17 s on 4 vCPUs (AMD EPYC).", "Together these used 43 vCPU-minutes."]}}